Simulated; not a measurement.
{"formula": "ScTa6Cl18", "space_group": "R-3", "property": "Bader charges", "method": {"name": "r²SCAN, with Bader's analysis of the density", "program": "our DFT code", "known_error": "In our tests on over 100 crystals, our DFT code's and VASP's mean charges of an element differed by 0.01 e in the median, and by about 0.3 e at most, in perchlorates, where our DFT code's match a calculation with all the electrons."}, "notes": ["Sites are numbered by element in the order of the structure's list, and are given only where an element's atoms differ by 0.05 e or more.", "A Bader charge is not an oxidation state: in a salt it's usually smaller, and in an alloy it also counts how the atoms share the space.", "Our own script averages the atoms' charges, and gives any maximum of the density on a bond between two like atoms of a non-metal or metalloid to those atoms.", "The values leave out spin–orbit coupling.", "The remaining notes are on the crystal's structure and ground state.", "r²SCAN can choose the wrong magnetic order, or give one to a crystal that really has none."], "caution": "The crystal's structure or ground state is in some doubt; see the notes after the results.", "structure": {"cell": {"a": 9.303, "c": 25.008}, "sites": [["Sc", "3a", 0, 0, 0], ["Ta", "18f", 0.0471, 0.1994, 0.5476], ["Cl", "18f", 0.0173, 0.2292, 0.9422], ["Cl", "18f", 0.0479, 0.2525, 0.1677], ["Cl", "18f", 0.0547, 0.2344, 0.3888]], "relaxed_in": "r²SCAN", "starting_structure": "a guess, made by putting other elements into another crystal's structure, and relaxing or resizing it with learned potentials"}, "values": {"mean_charges_e": {"Sc": 2.03, "Ta": 1.51, "Cl": -0.62}, "charges_of_unlike_sites_e": {"Cl1": -0.68, "Cl2": -0.58, "Cl3": -0.58}, "mean_basin_volumes_Å3": {"Sc": 9.9, "Ta": 13.7, "Cl": 27.4}}, "ground_state": {"method": "r²SCAN", "program": "our DFT code", "energy_above_hull_meV_per_atom": 0, "magnetic_order": "ferromagnetic", "kind_of_order_is_decided_in_this_method": false}, "notes_on_the_results": {"notes": ["The basins leave out 6% of the cell, where the density is under 0.001 electrons per bohr³.", "The remaining notes are on the crystal's structure and ground state.", "In r²SCAN, a gap as narrow as this crystal's is often half the real one, or less."]}, "run_times": {"this_property": ["Our DFT code, r²SCAN single point with Bader charges (25 atoms, 4×4×4 k-mesh, spin-polarised): 47 s on 16 vCPUs (Intel Xeon)."]}}